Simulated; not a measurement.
{"formula": "La3N2Br", "space_group": "P6_3/mmc", "property": "orbital make-up of the electronic states", "method": {"name": "r²SCAN, with Löwdin's projections of the states", "program": "our DFT code", "known_error": "In our tests on 61 crystals, our DFT code and VASP agreed within 0.05 eV on a centre and 1 point on a share nine times in ten, but another choice of orbitals often changes a share by 10 to 60% of itself, and typically moves a centre by 0.1 eV, or by 0.3 for an early metal's d and 0.7 for a metal's p."}, "notes": ["Our DFT code projects the states on free atoms' orbitals, made orthogonal by Löwdin's method, and our own script averages over energy, so counts and shares are approximate.", "A shell's centre is the mean energy of the middle 80% of its filled states, over all its element's atoms, and its marks are the means around their 10% and 90% points. Its count includes its share of the bonds, so a formally empty shell has one too.", "What a shell has below the lowest energy that is counted, as in the 2s bands of N, O and F, is left out, so its count can be short.", "Energies are from the Fermi level, and states are counted down to −12 eV. A shell may have gaps between its marks, so its centre is a mean and needn't be a level. Weight in a distant band can pull a mark far out, and the centre too.", "Densities of states are of both spins, and are converged to about 5%, except beside narrow peaks and in dips. Those at the Fermi level are averaged over about 0.1 eV, so beside a steep edge they take in its tail.", "The rest of the states lies in shells that aren't named, such as most elements' outer s, or in no orbital, as between the atoms. Most metals' empty p shells aren't projected on, so their neighbours' counts and shares take in part of that weight.", "The d shell of La is wide enough to take in part of the neighbours' states, so its weight in the filled states and at the Fermi level can be too high.", "The f shell of La is empty in the free atom, so its count is mixed in from other states, and its weight in the filled states and at the Fermi level depends much on the projection.", "These states are calculated without spin–orbit coupling, which would split Br 4p."], "structure": {"cell": {"a": 3.788, "c": 21.126}, "sites": [["La", "2a", 0, 0, 0], ["La", "4f", "1/3", "2/3", 0.134], ["N", "4f", "1/3", "2/3", 0.5786], ["Br", "2b", 0, 0, 0.25]], "relaxed_in": "r²SCAN", "starting_structure": "a guess, made by putting other elements into another crystal's structure, and relaxing or resizing it with learned potentials"}, "values": {"filled_shells": {"La 5d": {"electrons_per_atom": 1.7, "centre_eV": -2.65, "lower_mark_eV": -5.2, "upper_mark_eV": -0.3}, "La 4f": {"electrons_per_atom": 0.2, "centre_eV": -2.74, "lower_mark_eV": -4.5, "upper_mark_eV": -0.2}, "N 2p": {"electrons_per_atom": 3.9, "centre_eV": -3.3, "lower_mark_eV": -4.0, "upper_mark_eV": -2.6}, "Br 4p": {"electrons_per_atom": 5.3, "centre_eV": -6.28, "lower_mark_eV": -7.1, "upper_mark_eV": -5.2}}, "states_at_the_fermi_level_per_eV_per_atom": 0.41, "mean_states_per_eV_per_atom_in_ranges_from_the_fermi_level": {"−1.5 to 0 eV": 0.22, "−0.3 to 0 eV": 0.3, "0 to 0.3 eV": 0.75, "0 to 1.5 eV": 0.72}, "shares_at_the_fermi_level_percent": {"La 5d": 75, "La 4f": 16, "N 2p": 4, "Br 4p": 1, "the rest": 4}, "states_at_the_fermi_level_per_eV_per_atom_of_its_element": {"La 5d": 0.61, "La 4f": 0.13, "N 2p": 0.052, "Br 4p": 0.024}}, "ground_state": {"method": "r²SCAN", "program": "our DFT code", "energy_above_hull_meV_per_atom": 0, "magnetic_order": "none"}, "notes_on_the_results": {"notes": ["Within 1.5 eV of the Fermi level the density of states, per eV and atom and averaged over about 0.1 eV, is highest (1.33) at the upper end of that range. Unaveraged, it is under 0.002, as in a gap or a very light band, from about −2.18 to −1.33 eV."]}, "run_times": {"this_property": ["Our DFT code, r²SCAN single point with density of states (12 atoms, 363 k-points, 1,600-point k-mesh for the density of states): 31 s on 16 vCPUs (Intel Xeon)."]}}